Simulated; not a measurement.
{"formula": "Ni12Sn3Bi", "space_group": "P4/mmm", "property": "Bader charges", "method": {"name": "r²SCAN, with Bader's analysis of the density", "program": "our DFT code", "known_error": "In our tests on over 100 crystals, our DFT code's and VASP's mean charges of an element differed by 0.01 e in the median, and by about 0.3 e at most, in perchlorates, where our DFT code's match a calculation with all the electrons."}, "notes": ["Sites are numbered by element in the order of the structure's list, and are given only where an element's atoms differ by 0.05 e or more.", "A Bader charge is not an oxidation state: in a salt it's usually smaller, and in an alloy it also counts how the atoms share the space.", "Our own script averages the atoms' charges, and gives any maximum of the density on a bond between two like atoms of a non-metal or metalloid to those atoms.", "Electrons between the atoms, as in an electride, count as an atom's unless the density has a maximum there.", "The values leave out spin–orbit coupling."], "structure": {"cell": {"a": 3.713, "c": 14.838}, "sites": [["Ni", "1a", 0, 0, 0], ["Ni", "1b", 0, 0, 0.5], ["Ni", "2g", 0, 0, 0.2482], ["Ni", "4i", 0, 0.5, 0.1235], ["Ni", "4i", 0, 0.5, 0.3699], ["Sn", "1c", 0.5, 0.5, 0], ["Sn", "2h", 0.5, 0.5, 0.2457], ["Bi", "1d", 0.5, 0.5, 0.5]], "relaxed_in": "r²SCAN", "starting_structure": "a guess, made by putting other elements into a known structure and scaling its cell"}, "values": {"mean_charges_e": {"Ni": -0.17, "Sn": 0.57, "Bi": 0.32}, "charges_of_unlike_sites_e": {"Ni1": -0.18, "Ni2": -0.12, "Ni3": -0.18, "Ni4": -0.2, "Ni5": -0.14}, "mean_basin_volumes_Å3": {"Ni": 11.9, "Sn": 14.9, "Bi": 17.7}}, "ground_state": {"method": "r²SCAN", "program": "our DFT code", "energy_above_hull_meV_per_atom": 57, "magnetic_order": "none"}, "run_times": {"this_property": ["Our DFT code, r²SCAN single point with Bader charges (16 atoms, 972 k-points): 19 s on 16 vCPUs (AMD EPYC)."]}}